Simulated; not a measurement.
{"material": "amorphous Mg₄₃Al₃₀Si₂₇ oxide", "family": "silicate, aluminate and oxynitride glasses", "design": {"Al": 30, "Mg": 43, "Sr": 0, "La": 0, "Y": 0, "Sc": 0, "Ta": 0, "Ti": 0, "nitrogen": 0}, "nominal_atomic_percent": {"Mg": 17.77, "Al": 12.4, "Si": 11.16, "O": 58.68}, "method": "One small cell of this glass, which a learned potential quenched from the melt. r²SCAN in the DFT code relaxed the atoms without spin, in a cell whose volume the potential had set, and HSE06 was run on the result. A gap lies between a cell's highest filled and lowest empty levels at Γ, so tail and defect states count. The formation energy is from the elements' crystals and O₂ and N₂ molecules, with no correction. The quench is many orders of magnitude faster than any real melt's, and the glass has no hydrogen or pores, so a deposited film may be denser or lighter. This composition may crystallise or unmix when it is really melted.", "check_against_measurements": "None of these values has been checked against measurements.", "atoms_in_the_cell": {"Al": 10, "Mg": 14, "O": 47, "Si": 9}, "shows_crystalline_order": false, "formation_energy_ev_per_atom": -2.996, "r2scan_gap_ev": 4.428, "hse06_gap_ev": 5.506, "relaxation": {"converged": true, "steps": 4, "energy_change_ev": -0.047, "largest_force_left_ev_per_angstrom": 0.057}, "structure_from_the_learned_potential": {"cubic_cell_side_angstrom": 9.931, "positions_angstrom": {"Al": [[8.491, 4.344, 0.671], [3.197, 7.43, 5.5], [0.874, 6.149, 3.751], [6.25, 4.576, 8.439], [9.855, 4.533, 8.203], [7.018, 6.339, 2.871], [1.675, 2.11, 5.343], [1.062, 7.111, 7.777], [3.385, 4.438, 4.61], [3.739, 3.033, 1.669]], "Mg": [[1.037, 3.52, 2.418], [9.223, 1.757, 7.535], [4.973, 8.113, 9.176], [1.521, 6.094, 0.429], [1.595, 9.5, 3.24], [8.981, 1.032, 1.002], [7.472, 2.924, 2.652], [8.57, 7.159, 5.515], [4.729, 1.754, 7.793], [3.009, 4.012, 7.684], [4.204, 8.171, 2.272], [7.184, 0.852, 5.016], [7.831, 6.851, 8.533], [2.352, 0.008, 7.314]], "O": [[0.895, 1.121, 6.54], [1.239, 0.606, 0.014], [3.057, 3.62, 3.136], [9.293, 3.724, 6.684], [9.421, 5.535, 9.662], [0.41, 7.86, 3.895], [4.407, 1.485, 1.392], [3.615, 8.668, 4.251], [9.683, 9.915, 2.534], [6.0, 6.085, 9.536], [9.342, 6.893, 7.271], [5.046, 4.716, 5.009], [0.515, 2.995, 4.329], [2.464, 6.043, 4.622], [7.666, 3.834, 9.114], [8.605, 0.507, 9.073], [7.894, 2.892, 4.56], [2.844, 2.056, 8.393], [9.23, 2.971, 1.538], [2.16, 2.973, 0.839], [6.77, 5.604, 7.057], [1.569, 5.384, 8.094], [1.039, 5.475, 2.192], [2.047, 8.029, 6.664], [5.92, 0.898, 9.19], [6.876, 6.498, 4.649], [3.575, 6.549, 0.399], [9.433, 5.364, 4.629], [8.112, 7.636, 2.462], [8.221, 9.09, 4.704], [7.059, 1.252, 1.66], [7.495, 4.855, 2.058], [0.415, 2.904, 8.841], [4.887, 3.691, 7.947], [5.439, 9.023, 1.031], [6.795, 8.523, 8.332], [2.444, 8.821, 1.643], [2.682, 3.445, 5.876], [7.287, 0.995, 6.962], [4.82, 4.187, 0.987], [5.359, 6.521, 2.253], [4.678, 6.966, 6.267], [3.309, 9.23, 8.974], [5.43, 0.772, 4.168], [1.155, 7.872, 9.415], [4.029, 0.464, 6.389], [2.585, 0.999, 4.259]], "Si": [[2.091, 9.09, 0.095], [4.92, 5.768, 0.847], [4.038, 0.319, 4.768], [9.178, 3.773, 5.054], [8.968, 8.695, 3.319], [7.202, 0.162, 8.364], [5.806, 5.91, 5.757], [5.715, 0.683, 0.951], [1.682, 2.129, 9.485]]}}, "structure_relaxed_by_dft": {"cubic_cell_side_angstrom": 9.931, "positions_angstrom": {"Al": [[8.491, 4.337, 0.666], [3.2, 7.414, 5.506], [0.872, 6.143, 3.763], [6.256, 4.566, 8.429], [9.863, 4.52, 8.202], [7.022, 6.328, 2.86], [1.669, 2.106, 5.342], [1.058, 7.116, 7.777], [3.396, 4.414, 4.606], [3.734, 3.045, 1.652]], "Mg": [[1.029, 3.524, 2.42], [9.232, 1.745, 7.535], [4.981, 8.139, 9.2], [1.502, 6.118, 0.447], [1.6, 9.475, 3.257], [8.968, 1.036, 0.993], [7.482, 2.931, 2.665], [8.561, 7.168, 5.524], [4.739, 1.76, 7.795], [3.012, 4.011, 7.676], [4.224, 8.175, 2.28], [7.17, 0.848, 5.023], [7.832, 6.869, 8.553], [2.36, 0.026, 7.32]], "O": [[0.889, 1.101, 6.528], [1.249, 0.613, 0.029], [3.053, 3.608, 3.131], [9.309, 3.715, 6.684], [9.429, 5.526, 9.658], [0.409, 7.855, 3.907], [4.398, 1.494, 1.392], [3.614, 8.658, 4.255], [9.686, 9.9, 2.523], [5.997, 6.085, 9.525], [9.333, 6.925, 7.281], [5.057, 4.698, 4.999], [0.52, 3.007, 4.325], [2.474, 6.023, 4.623], [7.659, 3.825, 9.117], [8.592, 0.511, 9.072], [7.896, 2.897, 4.569], [2.851, 2.055, 8.389], [9.225, 2.964, 1.545], [2.149, 3.012, 0.826], [6.787, 5.601, 7.049], [1.569, 5.39, 8.106], [1.02, 5.477, 2.202], [2.055, 8.03, 6.67], [5.917, 0.9, 9.195], [6.869, 6.51, 4.641], [3.577, 6.575, 0.397], [9.421, 5.367, 4.639], [8.122, 7.621, 2.443], [8.211, 9.089, 4.678], [7.051, 1.268, 1.662], [7.496, 4.844, 2.056], [0.411, 2.889, 8.843], [4.893, 3.699, 7.918], [5.445, 9.036, 1.048], [6.79, 8.535, 8.331], [2.449, 8.812, 1.648], [2.692, 3.429, 5.873], [7.276, 0.998, 6.964], [4.817, 4.198, 0.967], [5.362, 6.522, 2.242], [4.679, 6.94, 6.273], [3.312, 9.235, 8.981], [5.42, 0.761, 4.171], [1.148, 7.887, 9.417], [4.025, 0.467, 6.389], [2.58, 0.986, 4.255]], "Si": [[2.098, 9.093, 0.099], [4.916, 5.778, 0.835], [4.032, 0.317, 4.774], [9.184, 3.773, 5.056], [8.967, 8.682, 3.306], [7.192, 0.174, 8.363], [5.817, 5.896, 5.752], [5.71, 0.696, 0.954], [1.693, 2.13, 9.483]]}}, "run_times": ["a learned potential's quench at 7 K/ps in LAMMPS, 4 melts to a run, 4 runs (399 to 404 atoms): 3,877 to 3,946 s each on 4 vCPUs (AMD EPYC).", "a learned potential's quench of 6 small cells in LAMMPS (80 atoms): 199 s on 4 vCPUs (AMD EPYC).", "r²SCAN relaxation, 6 runs (80 to 82 atoms): 16 to 44 s each on 16 vCPUs (AMD EPYC, Intel Xeon).", "r²SCAN single point, 6 runs (80 to 82 atoms): 5 to 19 s each on 16 vCPUs (AMD EPYC, Intel Xeon).", "HSE06 single point, 6 runs (80 to 82 atoms): 14 to 23 s each on 16 vCPUs (AMD EPYC, Intel Xeon)."]}